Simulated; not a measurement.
{"film": "amorphous In–Ga–Zn oxide (In:Ga:Zn = 3:2:1)", "defect": "one H in an oxygen vacancy", "series": "Single H atoms in oxygen vacancies in amorphous In–Ga–Zn oxide (In:Ga:Zn = 3:2:1), from site to site", "method": "Plane-wave PAW DFT in our DFT code, at the one k-point (¼, ¼, ¼) and at the film's own fixed lattice. r²SCAN found the structures, with the middle of a smooth cutoff at 330 eV in the searches and then at 540 eV. HSE06, DD-PBE0 and HISS are single points at those structures, at 510 eV. DD-PBE0 has 1/ε∞ = 0.267 of exact exchange, by the film's calculated ε∞, and HISS is a double range-separated hybrid. An even number of electrons was relaxed without spin, and then tested for a lower magnetic state in r²SCAN, but in the hybrids only at saddles with a narrow gap. \"HSE06, relaxed\" is no single point, but has each structure converged again in HSE06. At each charge DFT relaxed starting structures about the site, and for a full shell that stayed there a learned potential proposed more. The lowest form at the site was taken, which needn't be the lowest in the cell. Where hops were searched, it then settled, step by step, into any lower minimum that it reaches with its electrons kept, either over less than 0.2 eV or, if that minimum is no hop away, by a way no higher than its lowest hop. Values are for the settled form unless they say otherwise. Only forms with the H on metal were searched, and a hydroxyl beside trapped electrons may lie lower. Further electrons count as the defect's if a metal within 4.2 Å of the H has a good share of them, so their trap may be a new bond beside it. Some starts at −1 moved metals or an O by 1 to 3 Å to make room for one, and how fast such a form arises is unknown. The learned potential followed up only the first round of those starts, and only where that gave a new or lower form. A hop moves an O or H by over 1.5 Å to another site, or changes what an H is bonded to. It keeps any trapped electrons at every minimum and saddle on its way, and in r²SCAN has a barrier back of at least 0.15 eV. Its barrier is r²SCAN's highest saddle over the start, with no zero-point energy or correction for images. Where it has several, those within 0.1 eV of that one were tested too, and some lower ones, as where its prefactor is large. Its rate adds the waiting time over any of them that lengthens the wait by a quarter or more in some method. An untested one may still be the slowest. A rate is along that one way, and counts no time in any minimum but the start. A hop's end may fall further. A single hop may be undone, so these aren't the activation energies of diffusion. Climbing-image nudged elastic bands (NEBs) ran towards the likeliest neighbouring minima. A saddle was sought at each hump, and any that converged was relaxed down both sides, until saddles, or NEBs with no hump, joined the two ends, or a few rounds had run. The lowest hops found are given, with each sort of end in turn. Rates are from harmonic transition-state theory with quantum modes and no thermal expansion, times Skodje and Truhlar's tunnelling factor for a parabolic barrier. A prefactor is one saddle's rate divided by exp(−barrier/kT), so it includes the zero-point energy, which the barrier leaves out. Every method's rate has r²SCAN's prefactor, in which any other mode within 15 cm⁻¹ of zero counts as 15. The modes are the whole cell's, at the lower cutoff. Structures and charges are r²SCAN's. In, Ga and Zn count as bonded to O within 2.65, 2.35 and 2.5 Å, and to H within 2.45, 2.2 and 2.25. A bond to O is broken or made if it passes that by 0.15 Å on both sides. Coordinates are in Å from the O, the vacant site, the H or the middle of two H.", "film's_making": "The film is modelled by 8 cubic, periodic and stoichiometric cells of 174 atoms, with no surface and no hydrogen of their own. A learned potential cooled each from a melt, at 10 K/ps from 1,900 to 700 K, at no pressure. r²SCAN relaxed the cells to zero pressure, though a cube keeps a shear stress of about 1 GPa, and aged them: it put a vacancy (neutral, and +2) or a proton at each O, or a hydride beside each metal atom, relaxed, undid that and relaxed again, and kept any form that was over 0.04 eV lower with no O–O or metal–metal bond. A wider search can still find lower ones. A sputtered or ALD film isn't made so, and its structure may differ.", "known_errors": "At 34 sites r²SCAN's search was repeated with twice the effort and another seed. Of their 50 lowest barriers, 37 stayed within 0.05 eV. The rest moved by a median of 24%, and three several-fold, mostly as the defect began in another form. At the full cutoff and with opposite finite differences, 12 hops' r²SCAN prefactors moved by 0.08 of a decade (root mean square; 20%), but the harmonic approximation itself wasn't tested. Converged again in cells eight times as large, in r²SCAN at the lower cutoff, 61 barriers moved by 0.10 eV (root mean square; 12% of their mean), and most where the defect rearranges the film widely. Nine more had saddles whose filled level lay over r²SCAN's conduction edge or within 0.3 eV of it, and at least four of those ionised. Even with their electrons kept at the defect, the nine fell by 25% on average (17% in HSE06 at those structures), and two by over 75%. At the same structures, 31 r²SCAN barriers differed in VASP by 0.05 eV (root mean square; 6%). Against the RPA at the same structures, 36 barriers of defects with H were on average 12% lower in r²SCAN, and 7 to 8% in HSE06 and DD-PBE0, while HISS's scattered by 12%. For 24 of bare vacancies, the root mean square difference was 5% in HSE06 and DD-PBE0, 10% in r²SCAN and 14% in HISS.", "lab_check": "We found no measured barrier or rate that is known to be this defect's, so these values are unchecked. Models of films' anneals and transistors' drift that were built on like calculations have missed their tests against measurements.", "cell": {"atoms": "In36 Ga24 Zn12 O102", "side_Å": 13.08, "film's_density_g/cm³": 6.15}, "site": "cell 2, site 109 (In3Ga), an O that was chosen at random, apart from its cell's others", "charges": [{"charge": "+1", "start": {"vacant_O_site_in_the_perfect_film": {"its_metals_(and_how_many_O_each_has)": "Ga at 2.00 Å (6 O), In at 2.15 Å (6 O), In at 2.17 Å (5 O), In at 2.23 Å (6 O)", "Bader_charge_e": -1.3, "electron's_potential_energy_over_the_mean_at_O_eV": 0.14}, "hydrogen_is": "H on metal", "hydrogen": [{"nearest_O_Å": 2.728, "its_metals": "In at 1.86 Å (5 O), In at 2.27 Å (5 O)", "Bader_charge_e": -0.48}]}, "search": "36 relaxations at neighbouring places, 11 NEBs and 15 saddles", "ionising": "It can give electrons to the conduction band, as it becomes a hydroxyl. In r²SCAN the lowest such way found has its top 0.81 eV over the start. That is only an upper bound, and has no rate, since the band lies well over its true edge at this k-point. That way is lower than any hop that was found at this charge, so in r²SCAN it would probably ionise first.", "hops": [{"hop": "from H on metal to a hydroxyl", "saddles_on_the_way": 2, "H_moves_Å": [2.77], "film's_change": {"furthest_move": "In by 1.21 Å", "move_over_0.5_Å": "2 In, 3 O and 1 Zn", "bonds_broken": "7 In–O and 1 Zn–O", "bonds_made": "3 In–O, 1 Ga–O and 1 Zn–O"}, "saddle": {"its_unstable_mode_moves_most": "H", "hydrogen": [{"nearest_O_Å": 1.421, "next_O_Å": 2.54, "between_those_O_Å": 2.9, "nearest_O's_metals": "Ga at 1.88 Å (4 O), In at 2.21 Å (5 O), In at 2.24 Å (5 O)", "its_metals": "In at 1.86 Å (3 O), In at 2.26 Å (5 O)", "Bader_charge_e": 0.02}], "atoms_within_3.5_Å_of_the_moving_H_xyz": "H 0.00 0.00 0.00; O -1.00 -0.07 -1.01; In 0.48 -0.47 1.74; In 0.71 -1.37 -1.65; O 1.74 0.48 -1.80; O -1.66 -1.16 1.58; Ga -2.41 -0.92 -0.11; O 1.21 2.32 0.43; Ga 2.55 0.96 -0.14; In -0.60 2.90 -0.29; O -1.93 2.01 1.13; O 0.31 -3.00 -0.43; In -1.38 0.91 -2.95; O 0.17 0.96 3.25; O 2.77 0.85 1.96", "imaginary_wavenumber_cm⁻¹": 1092}, "end": {"hydrogen_is": "a hydroxyl", "hydrogen": [{"nearest_O_Å": 0.975, "next_O_Å": 2.09, "between_those_O_Å": 2.96, "nearest_O's_metals": "Ga at 1.94 Å (4 O), In at 2.30 Å (5 O), In at 2.33 Å (5 O)", "Bader_charge_e": 0.57}], "trapped_electrons": {"of_the_highest_filled_level": "In with 3 O has 27% (and gains 0.91 e), In with 5 O has 5% (and gains 0.13 e)", "closest_of_those_metals": "In–In at 3.18 Å, against 3.29 in the perfect film"}}, "end_over_the_start_eV": {"r²SCAN": 0.48, "HSE06": 0.52, "DD-PBE0": 0.57, "HISS": 0.93, "HSE06, relaxed": 0.53}, "barrier_eV": {"r²SCAN": 1.34, "HSE06": 1.39, "DD-PBE0": 1.43, "HISS": 1.7, "HSE06, relaxed": 1.41}, "barrier's_range_across_methods": {"eV": 0.36, "percent_of_their_mean": 25}, "zero-point_change_eV": -0.07, "rates": {"100 °C": {"prefactor_THz": 32.0, "log10_of_the_rate_per_second": {"r²SCAN": -4.6, "HSE06": -5.3, "DD-PBE0": -5.8, "HISS": -9.5, "HSE06, relaxed": -5.6}, "range_in_decades": 4.9, "H's_rate_over_D's": 2.5}, "250 °C": {"prefactor_THz": 14.0, "log10_of_the_rate_per_second": {"r²SCAN": 0.3, "HSE06": -0.2, "DD-PBE0": -0.6, "HISS": -3.2, "HSE06, relaxed": -0.5}, "range_in_decades": 3.5, "H's_rate_over_D's": 1.8}, "400 °C": {"prefactor_THz": 11.0, "log10_of_the_rate_per_second": {"r²SCAN": 3.0, "HSE06": 2.6, "DD-PBE0": 2.3, "HISS": 0.3, "HSE06, relaxed": 2.4}, "range_in_decades": 2.7, "H's_rate_over_D's": 1.6}}}]}], "note_on_the_runs": "A run of rough relaxations has up to four, with the time of all and the steps of the longest.", "run_times": ["rough r²SCAN relaxations of a search, in our DFT code, 9 runs (174 atoms): 392 to 743 s each on 8 vCPUs (AMD EPYC, Intel Xeon).", "rough r²SCAN bands, with their saddles and descents, in our DFT code, 11 runs (174 atoms): 157 to 1,653 s each on 8 vCPUs (AMD EPYC).", "r²SCAN saddle search and single point, in our DFT code, 2 runs (174 atoms): 254 to 276 s each on 8 vCPUs (AMD EPYC).", "single points in HSE06, DD-PBE0, HISS, with the search for lower states, in our DFT code (174 atoms): 41 s on one H100.", "HSE06 saddle search and single point, in our DFT code (174 atoms): 30 s on one H100.", "r²SCAN relaxation and single point, in our DFT code (174 atoms): 165 s on 8 vCPUs (AMD EPYC).", "single points in HSE06, DD-PBE0, HISS, with the search for lower states, in our DFT code (174 atoms): 39 s on one H200.", "HSE06 relaxation and single point, in our DFT code (174 atoms): 21 s on one H200.", "the whole cell's rough r²SCAN force constants, by finite differences, in our DFT code (174 atoms): 186 s on one H200.", "the whole cell's rough r²SCAN force constants, by finite differences, in our DFT code (174 atoms): 221 s on one H100."]}